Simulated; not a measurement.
{"film": "amorphous In–Sn oxide (In:Sn = 1:1)", "defect": "one H in an oxygen vacancy", "series": "Single H atoms in oxygen vacancies in amorphous In–Sn oxide (In:Sn = 1:1), from site to site", "method": "Plane-wave PAW DFT in our DFT code, at the one k-point (¼, ¼, ¼) and at the film's own fixed lattice. r²SCAN found the structures, with the middle of a smooth cutoff at 330 eV in the searches and then at 540 eV. HSE06, DD-PBE0 and HISS are single points at those structures, at 510 eV. DD-PBE0 has 1/ε∞ = 0.252 of exact exchange, by the film's calculated ε∞, and HISS is a double range-separated hybrid. An even number of electrons was relaxed without spin, and then tested for a lower magnetic state in r²SCAN, but in the hybrids only at saddles with a narrow gap. \"HSE06, relaxed\" is no single point, but has each structure converged again in HSE06. At each charge DFT relaxed starting structures about the site, and for a full shell that stayed there a learned potential proposed more. The lowest form at the site was taken, which needn't be the lowest in the cell. Where hops were searched, it then settled, step by step, into any lower minimum that it reaches with its electrons kept, either over less than 0.2 eV or, if that minimum is no hop away, by a way no higher than its lowest hop. Values are for the settled form unless they say otherwise. Only forms with the H on metal were searched, and a hydroxyl beside trapped electrons may lie lower, as one did by 1.1 eV in r²SCAN in a cell of amorphous SnO₂. Further electrons count as the defect's if a metal within 4.2 Å of the H has a good share of them, so their trap may be a new bond beside it. Some starts at −1 moved metals, an O or the H by 1 to 3 Å to make room for one, and how fast such a form arises is unknown. The learned potential followed up only the first round of those starts, and only where that gave a new or lower form. A hop moves an O or H by over 1.5 Å to another site, or changes what an H is bonded to. It keeps any trapped electrons at every minimum and saddle on its way, and in r²SCAN has a barrier back of at least 0.15 eV. Its barrier is r²SCAN's highest saddle over the start, with no zero-point energy or correction for images. Where it has several, those within 0.1 eV of that one were tested too, and some lower ones, as where its prefactor is large. Its rate adds the waiting time over any of them that lengthens the wait by a quarter or more in some method. An untested one may still be the slowest. A rate is along that one way, and counts no time in any minimum but the start. A hop's end may fall further. A single hop may be undone, so these aren't the activation energies of diffusion. Climbing-image nudged elastic bands (NEBs) ran towards the likeliest neighbouring minima. A saddle was sought at each hump, and any that converged was relaxed down both sides, until saddles, or NEBs with no hump, joined the two ends, or a few rounds had run. The lowest hops found are given, with each sort of end in turn. Rates are from harmonic transition-state theory with quantum modes and no thermal expansion, times Skodje and Truhlar's tunnelling factor for a parabolic barrier. A prefactor is one saddle's rate divided by exp(−barrier/kT), so it includes the zero-point energy, which the barrier leaves out. Every method's rate has r²SCAN's prefactor, in which any other mode within 15 cm⁻¹ of zero counts as 15. The modes are the whole cell's, at the lower cutoff. Structures and charges are r²SCAN's. A metal counts as bonded to O and to H within 2.65 and 2.45 Å for In and 2.6 and 2.35 Å for Sn. A bond to O is broken or made if it passes that by 0.15 Å on both sides. Coordinates are in Å from the O, the vacant site, the H or the middle of two H.", "film's_making": "The film is modelled by 6 cubic and periodic cells of 154 atoms, with no surface and no hydrogen of their own. They're fully oxidised (In at +3, Sn at +4), so no cation dopes them, and they have no carriers. A learned potential cooled each from a melt, at 30 K/ps from 1,900 to 700 K, at no pressure. Its cations began mixed at random, and cells so small can't show whether they would separate. 1 more of this film's cells was dropped for beginning to crystallise. r²SCAN relaxed the cells to zero pressure, though a cube keeps a shear stress, mostly of 1 to 2 GPa, and aged them: it put a vacancy (neutral, and +2) or a proton at each O, or a hydride beside each metal atom, relaxed, undid that and relaxed again, and kept forms that were over 0.04 eV lower with no O–O or metal–metal bond. A wider search can still find lower ones. A sputtered or ALD film isn't made so, and its structure may differ.", "known_errors": "A random sample of defects was repeated, across some tens of amorphous oxides of In or Sn with various other cations. At the same structures, 55 r²SCAN barriers differed in VASP by 0.04 eV (root mean square; 5% of their mean). Against the RPA at the same structures, 227 barriers differed by 14% of their mean in r²SCAN, 8% in HSE06, 7% in DD-PBE0 and 18% in HISS (root mean squares). On average r²SCAN's were 7% lower, and HISS's 7% higher. The following tests are of the same methods in amorphous In–Ga–Zn oxides, and not in this film. At 34 sites r²SCAN's search was repeated with twice the effort and another seed. Of their 50 lowest barriers, 37 stayed within 0.05 eV. The rest moved by a median of 24%, and three several-fold, mostly as the defect began in another form. At the full cutoff and with opposite finite differences, 12 hops' r²SCAN prefactors moved by 0.08 of a decade (root mean square; 20%), but the harmonic approximation itself wasn't tested. Converged again in cells eight times as large, in r²SCAN at the lower cutoff, 61 barriers moved by 0.10 eV (root mean square; 12% of their mean), and most where the defect rearranges the film widely. Nine more had saddles whose filled level lay over r²SCAN's conduction edge or within 0.3 eV of it, and at least four of those ionised. Even with their electrons kept at the defect, the nine fell by 25% on average (17% in HSE06 at those structures), and two by over 75%.", "lab_check": "Nothing that this method gives for defects in this film has been checked against measurements. Against six measured amorphous oxides with Sn or Mg, HSE06's gaps were on average 31% too narrow, and HISS's and DD-PBE0's 12 and 15% off (root mean squares). What follows is of the same method in oxides of In, Ga and Zn alone. We found no measured barrier or rate that is known to be this defect's, so these values are unchecked. Models of films' anneals and transistors' drift that were built on like calculations have missed their tests against measurements.", "cell": {"atoms": "In28 Sn28 O98", "side_Å": 12.58, "film's_density_g/cm³": 6.7}, "site": "cell 4, site 80 (In2Sn2), an O that was chosen at random, apart from its cell's others", "charges": [{"charge": "+1", "start": {"vacant_O_site_in_the_perfect_film": {"its_metals_(and_how_many_O_each_has)": "Sn at 2.00 Å (6 O), Sn at 2.10 Å (6 O), In at 2.17 Å (6 O), In at 2.47 Å (6 O)", "Bader_charge_e": -1.33, "electron's_potential_energy_over_the_mean_at_O_eV": 0.0}, "hydrogen_is": "H on metal", "hydrogen": [{"nearest_O_Å": 2.495, "its_metals": "Sn at 1.84 Å (5 O), Sn at 2.19 Å (5 O), In at 2.32 Å (5 O)", "Bader_charge_e": -0.51}]}, "search": "36 relaxations at neighbouring places, 16 NEBs and 21 saddles", "ionising": "It can give electrons to the conduction band, as it becomes a hydroxyl. In r²SCAN the lowest such way found has its top 1.39 eV over the start. That is only an upper bound, and has no rate, since the band lies well over its true edge at this k-point.", "hops": [{"hop": "from H on metal to a hydroxyl", "saddles_on_the_way": 1, "H_moves_Å": [3.05], "film's_change": {"furthest_move": "O by 0.51 Å", "move_over_0.5_Å": "1 O", "bonds_broken": "1 In–O and 3 Sn–O", "bonds_made": "1 In–O and 2 Sn–O"}, "saddle": {"its_unstable_mode_moves_most": "H", "hydrogen": [{"nearest_O_Å": 1.632, "its_metals": "Sn at 1.78 Å (4 O)", "Bader_charge_e": -0.12}], "atoms_within_3.5_Å_of_the_moving_H_xyz": "H 0.00 0.00 0.00; O 0.09 -0.61 -1.51; Sn 1.24 0.59 1.12; O -1.95 1.33 -0.74; O 2.26 -1.15 0.47; O 0.08 2.41 1.18; Sn -1.86 1.63 1.23; Sn -2.00 -0.44 -1.94; Sn 1.19 -2.59 -0.32; O -2.04 -2.19 -0.93; In 1.45 0.31 -2.82; In -2.13 -2.10 1.14; O -2.92 -0.14 1.35; O -0.33 -3.18 0.90; O 2.89 1.60 0.48; O 1.54 0.51 3.05", "imaginary_wavenumber_cm⁻¹": 802}, "end": {"hydrogen_is": "a hydroxyl", "hydrogen": [{"nearest_O_Å": 0.975, "next_O_Å": 2.06, "between_those_O_Å": 2.61, "nearest_O's_metals": "In at 2.11 Å (5 O), Sn at 2.19 Å (6 O)", "Bader_charge_e": 0.6}], "trapped_electrons": {"of_the_highest_filled_level": "Sn with 4 O has 28% (and gains 0.96 e)"}}, "end_over_the_start_eV": {"r²SCAN": -0.56, "HSE06": -0.78, "DD-PBE0": -0.77, "HISS": -0.73, "HSE06, relaxed": -0.79}, "barrier_eV": {"r²SCAN": 0.98, "HSE06": 0.98, "DD-PBE0": 0.99, "HISS": 1.09, "HSE06, relaxed": 0.91}, "barrier's_range_across_methods": {"eV": 0.18, "percent_of_their_mean": 18}, "zero-point_change_eV": -0.07, "rates": {"100 °C": {"prefactor_THz": 730.0, "log10_of_the_rate_per_second": {"r²SCAN": 1.6, "HSE06": 1.6, "DD-PBE0": 1.5, "HISS": 0.1, "HSE06, relaxed": 2.6}, "range_in_decades": 2.5, "H's_rate_over_D's": 2.0}, "250 °C": {"prefactor_THz": 460.0, "log10_of_the_rate_per_second": {"r²SCAN": 5.2, "HSE06": 5.2, "DD-PBE0": 5.2, "HISS": 4.2, "HSE06, relaxed": 5.9}, "range_in_decades": 1.8, "H's_rate_over_D's": 1.7}, "400 °C": {"prefactor_THz": 380.0, "log10_of_the_rate_per_second": {"r²SCAN": 7.2, "HSE06": 7.2, "DD-PBE0": 7.2, "HISS": 6.4, "HSE06, relaxed": 7.8}, "range_in_decades": 1.4, "H's_rate_over_D's": 1.5}}}, {"hop": "from H on metal to a hydroxyl", "saddles_on_the_way": 1, "H_moves_Å": [3.38], "film's_change": {"furthest_move": "O by 0.38 Å"}, "saddle": {"its_unstable_mode_moves_most": "H", "hydrogen": [{"nearest_O_Å": 1.482, "its_metals": "Sn at 1.71 Å (4 O), Sn at 2.04 Å (5 O)", "Bader_charge_e": -0.13}], "atoms_within_3.5_Å_of_the_moving_H_xyz": "H 0.00 0.00 0.00; O -0.16 1.47 -0.07; Sn 1.33 -1.01 -0.37; Sn -1.95 0.53 0.25; O 1.73 -0.69 1.66; O -1.42 0.53 2.16; O -2.01 0.20 -1.71; O 0.43 -1.12 -2.42; In 0.01 -0.86 2.89; O 2.90 0.28 -0.78; Sn 0.87 2.95 0.75; O -2.91 -1.28 0.40", "imaginary_wavenumber_cm⁻¹": 1140}, "end": {"hydrogen_is": "a hydroxyl", "hydrogen": [{"nearest_O_Å": 0.976, "next_O_Å": 2.34, "between_those_O_Å": 2.66, "nearest_O's_metals": "Sn at 2.10 Å (6 O), Sn at 2.23 Å (5 O), Sn at 2.55 Å (5 O)", "Bader_charge_e": 0.61}], "trapped_electrons": {"of_the_highest_filled_level": "Sn with 5 O has 22% (and gains 0.85 e), Sn with 5 O has 7% (and gains 0.24 e)", "closest_of_those_metals": "Sn–Sn at 3.21 Å, against 3.23 in the perfect film"}}, "end_over_the_start_eV": {"r²SCAN": 0.1, "HSE06": 0.08, "DD-PBE0": 0.1, "HISS": 0.37, "HSE06, relaxed": 0.06}, "barrier_eV": {"r²SCAN": 2.11, "HSE06": 2.08, "DD-PBE0": 2.1, "HISS": 2.23, "HSE06, relaxed": 2.06}, "barrier's_range_across_methods": {"eV": 0.17, "percent_of_their_mean": 8}, "zero-point_change_eV": -0.03, "rates": {"100 °C": {"prefactor_THz": 85.0, "log10_of_the_rate_per_second": {"r²SCAN": -14.6, "HSE06": -14.2, "DD-PBE0": -14.4, "HISS": -16.2, "HSE06, relaxed": -13.9}, "range_in_decades": 2.3, "H's_rate_over_D's": 2.5}, "250 °C": {"prefactor_THz": 50.0, "log10_of_the_rate_per_second": {"r²SCAN": -6.6, "HSE06": -6.3, "DD-PBE0": -6.5, "HISS": -7.8, "HSE06, relaxed": -6.2}, "range_in_decades": 1.6, "H's_rate_over_D's": 1.7}, "400 °C": {"prefactor_THz": 43.0, "log10_of_the_rate_per_second": {"r²SCAN": -2.2, "HSE06": -1.9, "DD-PBE0": -2.1, "HISS": -3.1, "HSE06, relaxed": -1.8}, "range_in_decades": 1.3, "H's_rate_over_D's": 1.6}}}]}], "note_on_the_runs": "A run of rough relaxations has up to four, with the time of all and the steps of the longest.", "run_times": ["rough r²SCAN relaxations of a search, in our DFT code, 9 runs (154 atoms): 519 to 2,017 s each on 4 vCPUs (AMD EPYC, Intel Xeon).", "rough r²SCAN bands, with their saddles and descents, in our DFT code, 16 runs (154 atoms): 143 to 3,785 s each on 4 vCPUs (AMD EPYC, AMD EPYC 9755, Intel Xeon).", "r²SCAN saddle search and single point, in our DFT code, 3 runs (154 atoms): 240 to 382 s each on 8 vCPUs (AMD EPYC, Intel Xeon).", "single points in HSE06, DD-PBE0, HISS, with the search for lower states, in our DFT code, 4 runs (154 atoms): 37 to 42 s each on one H100.", "HSE06 saddle search and single point, in our DFT code, 2 runs (154 atoms): 41 to 43 s each on one H100.", "r²SCAN relaxation and single point, in our DFT code, 2 runs (154 atoms): 195 to 330 s each on 8 vCPUs (AMD EPYC, Intel Xeon).", "HSE06 relaxation and single point, in our DFT code, 2 runs (154 atoms): 22 to 23 s each on one H100.", "the whole cell's rough r²SCAN force constants, by finite differences, in our DFT code, 3 runs (154 atoms): 157 to 165 s each on one H100."]}